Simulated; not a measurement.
{"formula": "W6Mn6C", "space_group": "Fd-3m", "property": "magnetic ground state among collinear orders", "method": {"name": "r²SCAN", "program": "dft", "known_error": "On metals of V to Ni other than oxides and halides in our tests, it told rightly whether a magnet has a net moment or is an antiferromagnet in 82 of 96, made strong magnets' net moments 14% too large on average, and gave moments to 13 of 22 that have no magnetic order. Its competing phases and elements may have used any of our builds. Put on one zero, their energies agreed within 0.13 meV per atom in nine of ten, but about one magnetic run in fifty ended in another state."}, "notes": ["The moments are spins alone, and a site's is that within a sphere whose radius is about 0.4 of its atom's shortest bond.", "A label such as Mn1 counts that element's sites, in the structure's order.", "The values with spin–orbit coupling rest on a further run, with no atom moved and the spins started along c. All the others leave it out.", "Plain r²SCAN's moments in the antiferromagnetic metals that we tested were about right where the measured ones are large, but 1 to 2 μB too high where those are about 2 μB or less. Plain r²SCAN also gives moments, small or large, to many metals that have no magnetic order."], "caution": "Some of these results are doubtful; see the notes after them.", "values": {"magnetic_order": "antiferromagnetic", "kind_of_order_is_decided_in_this_method": true, "net_moment_μB_per_formula_unit": 0.0, "site_moments_μB": {"Mn1": [0.49, -0.49], "Mn2": [2.51, -2.51]}, "with_spin_orbit": {"sizes_of_spin_moments_μB": {"Mn": {"from": 0.5, "to": 2.5}}}, "without_it_on_the_same_k_points": {"sizes_of_spin_moments_μB": {"Mn": {"from": 0.49, "to": 2.5}}}, "list_of_orders": [{"order": "the ground state's order (spins opposed in 2/3 of the Mn1–Mn2 pairs at 2.37 Å and 2/3 of the Mn2–Mn2 pairs at 2.50 Å)", "energy_meV_per_magnetic_atom": -40}, {"order": "spins opposed in half of the Mn1–Mn2 pairs at 2.37 Å and half of the Mn2–Mn2 pairs at 2.50 Å", "energy_meV_per_magnetic_atom": -29}, {"order": "spins opposed in all of the Mn1–Mn2 pairs at 2.37 Å and none of the Mn2–Mn2 pairs at 2.50 Å (1.6 to 2.2 μB on only 5/6 of the Mn)", "energy_meV_per_magnetic_atom": -0.9}, {"order": "parallel spins", "energy_meV_per_magnetic_atom": 0}]}, "structure": {"origin_choice": 2, "cell": {"a": 11.048}, "sites": [["W", "48f", 0.4291, 0.125, 0.125], ["Mn", "16c", 0, 0, 0], ["Mn", "32e", 0.2059, 0.2059, 0.2059], ["C", "8b", 0.375, 0.375, 0.375]], "relaxed_in": "r²SCAN", "starting_structure": "a guess, made by putting other elements into another crystal's structure, and relaxing or resizing it with learned potentials"}, "ground_state": {"method": "r²SCAN", "program": "dft", "energy_above_hull_meV_per_atom": 88}, "notes_on_the_results": {"notes": ["By their coarse meshes of k-points, the list's energies can be several meV off.", "Spins are opposed in 2/3 of the Mn2–Mn2 pairs at 2.53 Å. The spins form (100) layers 1.0 to 1.8 Å apart, two up and two down.", "This is the lowest state found from 33 collinear starts. The list's distances and energies, per magnetic atom, are from rougher runs with fewer k-points, on the structure relaxed from parallel spins. With the two compared states relaxed and with the full k-points, this state lies 49 meV per magnetic atom below parallel spins. The list leaves out further states, from 0.0 up. The atoms that count as magnetic here are 2/3 of the Mn.", "In its magnetic order, a distortion strains the crystal by up to 0.3% and shifts atoms by up to 0.02 Å, which is averaged out in the structure that is given."]}}